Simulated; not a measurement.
{"material": "F-43m CdS(110) on P-4m2 InGaAs₂(100) [zincblende (110)]", "family": "junctions of semiconductors and insulators", "design": {"substrate": "InGaAs2", "film": "CdS F-43m", "fit": 1}, "method": "One abrupt interface between two stoichiometric slabs in vacuum, at 0 K, with the film strained to the substrate. Indices are on the axes of each space group's standard setting. Each crystal was relaxed beforehand in r²SCAN+rVV10 in VASP. The learned potential PET-MAD ranked its faces and endings, and with D3 chose the arrangement, and but for magnetic metals and some other magnets set the film's thinning and inner displacements and each slab's far face, which DFT holds as they are. r²SCAN+rVV10 in our DFT code (PAW, 480 eV, dipole correction) relaxed up to 6 Å on each side of the interface, and the same atoms of each slab alone, for up to three pairs of endings. The values are those of the pair with the highest work of separation less the cost of its two cuts, which is the potential's less what the bare slabs gain in DFT. Band edges are those of the unstrained bulk crystals in HSE06, plus any spin–orbit shift from r²SCAN in VASP, lined up by the atoms' potentials in each slab's middle, and followed to the interface along any field there.", "check_against_measurements": {"summary": "The valence offsets were compared with published measurements on 103 pairs, whatever face was measured, and the conduction offsets on 40, many of them derived from measured gaps. They were 0.91 and 0.93 eV off (root mean square). Half of the valence offsets were within 0.38 eV, but 19 missed by over 1 eV, and the worst by 3.9 eV. Sorted afterwards, those with a face that is said to be made neutral by a partly filled plane, or with a warning of a field, did no better than predicting no change, and those with a gap of over 6 eV were about 1.2 eV off. The work and the dipole are unchecked. About a fifth of the library was added after this comparison: most of its magnets, ordered alloys and semimetals, every crystal of over 24 atoms, and those with Pr, Nd or a noble gas.", "properties": {"valence offset": {"bar": "missed, with a mean error in a change of 0.92 eV, against a bar of 0.35 and 1.76 for predicting no change", "least_change_taken_as_resolved": "0.95 eV"}, "conduction offset": {"bar": "missed, with a mean error in a change of 0.70 eV, against a bar of 0.35 and 1.42 for predicting no change", "least_change_taken_as_resolved": "0.95 eV"}}}, "known_limit": "Our DFT code often warns that a k-mesh, which is shifted off Γ, lacks the crystal's symmetry. For 107 bulk crystals with that warning, the HSE06 gaps were within 0.1 eV of VASP's. Its effect on the slabs is untested.", "warnings": ["Under this face, InGaAs₂'s ordered cell has planes with unlike shares of In and Ga, where a random alloy's are alike. So its bare levels and the values belong to this ordering and ending, and needn't be the alloy's.", "InGaAs₂ is a small ordered cell, which stands for a crystal whose mixed atoms are usually disordered. Its gap and band edges may differ from a random one's by a few tenths of an eV.", "Nothing tests how far the two crystals would react in time, or whether this interface could be grown. Other faces, endings or oxygen contents can give very different values."], "substrate": {"formula": "InGaAs2", "space_group": "P-4m2", "lattice_lengths_A": [4.129, 4.129, 5.929], "face": "(100)", "cells_in_the_ending": 1, "outer_planes_before_relaxing": "InAs, GaAs at 2.1 Å", "on_the_relaxed_bare_face": "each element's outermost atom lies at a depth of 0.0 Å for As, 0.6 Å for In and 2.2 Å for Ga", "hse06_gap_eV": 0.56, "r2scan_rvv10_gap_without_spin_orbit_coupling_eV": 0.33, "spin_orbit_coupling_included": true, "bare_ionisation_energy_eV": 4.96, "bare_electron_affinity_eV": 4.4}, "film": {"formula": "CdS", "space_group": "F-43m", "lattice_lengths_A": [5.862, 5.862, 5.862], "face": "(110)", "cells_in_the_ending": 1, "outer_planes_before_relaxing": "CdS, CdS at 2.1 Å", "on_the_relaxed_bare_face": "each element's outermost atom lies at a depth of 0.0 Å for S and 0.7 Å for Cd", "note": "The lattice lengths are the unstrained crystal's, and the bare levels the strained film's.", "hse06_gap_eV": 2.11, "r2scan_rvv10_gap_without_spin_orbit_coupling_eV": 1.5, "spin_orbit_coupling_included": true, "bare_ionisation_energy_eV": 6.7, "bare_electron_affinity_eV": 4.59}, "fit": "1 cell of CdS(110) on 1 of InGaAs₂(100), with [1-10] along [010], in 24.5 Å² and 46 atoms; the film is strained by +1.1% and −0.4% in the plane and −0.5% along its normal", "values": {"valence_offset_eV": -1.42, "conduction_offset_eV": 0.13, "work_of_separation_J_per_m2": 1.3, "shortest_distance_across_A": 2.54, "interface_dipole_eV": 0.31, "alignment": "between types I and II, as the two conduction edges are nearly level"}, "standard_errors": {"valence_offset_eV": 0.03, "conduction_offset_eV": 0.03, "interface_dipole_eV": 0.14, "shortest_distance_across_A": 0.09}, "definitions": {"valence_offset_eV": "The film's valence edge less the substrate's.", "conduction_offset_eV": "The film's conduction edge less the substrate's.", "work_of_separation_J_per_m2": "The energy to part the interface into two relaxed slabs, with the film still strained.", "shortest_distance_across_A": "The shortest distance between an atom of the substrate and one of the film.", "interface_dipole_eV": "How far joining raises the film's levels against the substrate's, from where a common vacuum level puts them.", "standard_errors": "Rough allowances for tied endings, a field in a slab, charge in r²SCAN's bands or a semimetal's gap on the k-mesh. They aren't statistical, and leave out the method's own error."}, "search": ["the learned potential PET-MAD, with D3's dispersion, relaxed 32 placings of 2 pairs of endings, and has a work of separation of 1.25 J/m² for this one", "InGaAs₂ ends, before relaxing and in one cell of its face, in InAs, GaAs at 2.1 Å", "CdS ends, before relaxing and in one cell of its face, in CdS, CdS at 2.1 Å", "InGaAs₂'s indices are on its ordered cell's axes, and its (100) is the (110) face of its parent zincblende"], "other_endings": ["in the same DFT with InGaAs₂ ending in GaAs, InAs at 2.1 Å, which ranks 0.01 J/m² behind: valence offset −1.48 eV, conduction offset +0.07 eV, dipole +0.03 eV and work of separation 1.29 J/m², with a bare ionisation energy of 5.18 eV for InGaAs₂ and S–Ga nearest across (its joined cell's furthest atom, of Ga, moved 0.10 Å)", "another pair of endings ties with the first, in this ranking or in the potential's alone, so its values could have come first"], "bonding": "shortest distance across 2.54 Å (S–In, the film's atom first); contacts within 1.17 times their covalent radii and 0.7 Å of both atoms' shortest: S–In 4.1 per nm² at 2.54 Å, Cd–As 4.1 per nm² at 2.60 Å", "structure": {"cell_A": [[4.129, 0.0, 0.0], [0.0, 5.929, 0.0], [0.0, 0.0, 60.48]], "symbols": "Ga As In As Ga As In As Ga As In As Ga As In As Ga As In As Ga As In As Cd S Cd S Cd S Cd S Cd S Cd S Cd S Cd S Cd S Cd S Cd S", "substrate_atoms": 24, "positions_from_the_learned_potential_A": [[2.06, 2.57, 8.09], [4.12, 1.47, 7.32], [0.0, 0.03, 9.56], [2.06, 4.35, 9.75], [2.07, 2.94, 11.79], [0.0, 1.56, 11.73], [0.0, 0.0, 13.83], [2.06, 4.33, 13.83], [2.06, 2.96, 15.89], [0.0, 1.6, 15.89], [0.0, 0.0, 17.96], [2.06, 4.33, 17.96], [2.06, 2.96, 20.02], [0.0, 1.6, 20.02], [0.0, 0.0, 22.09], [2.06, 4.33, 22.09], [2.06, 2.96, 24.15], [0.0, 1.6, 24.15], [4.13, 0.02, 26.23], [2.06, 4.34, 26.19], [2.06, 2.99, 28.24], [0.0, 1.62, 28.3], [4.13, 5.86, 30.3], [2.06, 4.3, 30.29], [2.06, 2.2, 52.51], [4.13, 1.04, 53.16], [4.12, 5.58, 51.08], [2.06, 4.1, 50.91], [2.06, 2.59, 48.85], [4.12, 1.12, 48.94], [4.12, 5.61, 46.85], [2.06, 4.12, 46.85], [2.06, 2.64, 44.79], [4.12, 1.16, 44.79], [4.12, 5.61, 42.73], [2.06, 4.12, 42.73], [2.06, 2.64, 40.67], [4.12, 1.16, 40.67], [4.12, 5.61, 38.61], [2.06, 4.12, 38.61], [2.06, 2.63, 36.57], [4.12, 1.16, 36.55], [4.12, 5.59, 34.53], [2.06, 4.12, 34.51], [2.06, 2.75, 32.37], [4.13, 1.22, 32.49]], "relaxed_positions_A": [[2.06, 2.57, 8.09], [4.12, 1.47, 7.32], [0.0, 0.03, 9.56], [2.06, 4.35, 9.75], [2.07, 2.94, 11.79], [0.0, 1.56, 11.73], [0.0, 0.0, 13.83], [2.06, 4.33, 13.83], [2.06, 2.96, 15.89], [0.0, 1.6, 15.89], [0.0, 0.0, 17.96], [2.06, 4.33, 17.96], [2.06, 2.96, 20.02], [0.0, 1.6, 20.02], [0.0, 0.0, 22.09], [2.06, 4.33, 22.09], [2.06, 2.96, 24.15], [0.0, 1.6, 24.15], [4.13, 0.02, 26.23], [2.06, 4.34, 26.19], [2.06, 2.99, 28.24], [-0.0, 1.62, 28.31], [4.13, 5.87, 30.31], [2.06, 4.3, 30.3], [2.06, 2.2, 52.52], [4.13, 1.04, 53.17], [4.13, 5.58, 51.09], [2.06, 4.11, 50.92], [2.06, 2.6, 48.86], [4.12, 1.12, 48.95], [4.12, 5.61, 46.86], [2.06, 4.12, 46.86], [2.06, 2.64, 44.8], [4.12, 1.16, 44.8], [4.12, 5.61, 42.74], [2.06, 4.12, 42.74], [2.06, 2.64, 40.68], [4.12, 1.16, 40.68], [4.12, 5.61, 38.62], [2.06, 4.12, 38.62], [2.06, 2.64, 36.56], [4.12, 1.16, 36.56], [4.12, 5.59, 34.52], [2.06, 4.13, 34.52], [2.06, 2.74, 32.38], [4.13, 1.22, 32.5]], "largest_force_eV_per_A": 0.009}, "run_times": ["structure search with the learned potential PET-MAD and D3 (46 atoms): 121 s on 16 vCPUs (AMD EPYC).", "r²SCAN+rVV10 potentials and edges of a bulk crystal in our DFT code, 2 runs (2 to 4 atoms): 6 to 13 s each on 16 vCPUs (AMD EPYC, Intel Xeon).", "HSE06 band edges of a bulk crystal in our DFT code, 2 runs (2 to 4 atoms): 7 s each on 16 vCPUs (AMD EPYC, Intel Xeon).", "r²SCAN+rVV10 relaxation of a slab in our DFT code, 5 runs (22 to 46 atoms): 17 to 74 s each on 16 vCPUs (AMD EPYC).", "r²SCAN+rVV10 single point of a slab in our DFT code, 5 runs (22 to 46 atoms): 14 to 58 s each on 16 vCPUs (AMD EPYC)."]}